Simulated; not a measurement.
{"subject": "Diffusion of Ni along the Σ5 (210)[001] symmetric tilt boundary of Cu (fcc)", "series": ["Solutes and the host's own atoms diffusing along the Σ5 (210)[001] symmetric tilt boundary of Cu (fcc), in which the moving element changes", "Diffusion of Ni along grain boundaries of Cu (fcc), in which the boundary changes", "Diffusion of Ni along the Σ5 (210)[001] symmetric tilt boundary of metals, in which the host changes"], "method": "Plane-wave PAW r²SCAN, at a cutoff of 480 eV, with no spin–orbit coupling, zero-point energy, tunnelling or entropy. The periodic cell has 180 sites and one defect, 8.8 Å from its images. Its size is fixed, as are the atoms at its second boundary, 12.3 Å away. The perfect crystal's cell has 108 sites, and meshes that are about as dense. A learned potential proposed the defect's forms and the hops between them, some of several atoms at once, within about 4.5 Å of the boundary. An optimiser of ours then relaxed on r²SCAN's forces the forms that might be lowest, and the forms and saddles of the lowest routes, aiming at 0.03 eV/Å, on 4 k-points and with a Gaussian smearing of 0.25 eV. It passed by those of the host's hops that the potential, corrected by the case's DFT results, put about 0.3 eV or more under their route's top. Hops in which atoms pass from site to site in a ring round the cell were left out. Each relaxed hop was traced from end to end, in steps that move no atom by more than about 1 Å, so a short one may have no points but its ends and its top. No frequencies were calculated. Each energy is a single point on 27 k-points, with a search for lower electronic states, extrapolated from a smearing of 0.15 eV. There the program solves a few k-points and interpolates to the rest, and the search's trials take a coarser mesh. The other methods are such single points on r²SCAN's deciding structures, on 27 k-points, scaled to their own volume of Cu: PBEsol (360 eV, lengths × 0.9964) and RPBE (360 eV, lengths × 1.0269). Lengths, charges and moments are r²SCAN's. A route is a chain of hops that carries Ni on without end, at least partly along the named direction, and its migration barrier is its highest point over that defect's lowest form. A guest and its vacancy or extra atom travel together, within about half the cell's width, so routes on which they part are left out. Each activation energy counts from the lowest state in its own cell, so where the boundary binds the mover it can have a higher one than the crystal and still carry more. An activation energy adds the cost of forming that defect from the lowest state of Ni in the same cell, with the host's atoms taken from or given to the perfect crystal.", "known_errors": "In random cases without a gap, a second search, twice as hard and on another potential, changed the easiest direction's value by 0.03 eV on average (2% of the mean value), and by over 0.1 eV in 4 of 32, and the other direction's by 0.02 eV on average (1% of the mean value), and by over 0.1 eV in 3 of 32. In tests, mostly of metals' grain boundaries, a new search in a cell of about twice the area changed the easiest direction's value by 0.15 eV on average (8% of the mean value), and by over 0.1 eV in 7 of 12, and the other direction's by 0.13 eV on average (6% of the mean value), and by over 0.1 eV in 3 of 11. One ordered boundary or interface at 0 K isn't a real one, which is more disordered and has many routes.", "lab_check": "This sort missed its lab check, of activation energies in metals. Differences between guests in one metal were off by 0.41 eV, or 148% of their measured size. Differences between metals' self-diffusion were off by 0.50 eV, or 54% of their measured size. Most guests' measurements are of the triple product, which includes segregation, and were compared with the route's top over the guest in the perfect crystal. The median of three of our higher-energy boundaries stood for a polycrystal. Each was taken in its easiest direction, though a real polycrystal needs the harder ones too.", "clean_boundary": {"method": "r²SCAN", "crystal": "fcc", "sigma": 5, "disorientation_deg": 36.87, "energy_J_m2": 0.999, "excess_volume_A": 0.35, "work_of_separation_J_m2": 2.86, "roomiest_hole_radius_A": 2.02, "roomiest_hole_radius_in_the_bulk_A": 1.79, "repeat_in_coincidence_cells": 1, "found_by": "A search of 1,082 trials on interatomic potentials, ranked by the learned PET-MAD, varied the grains' slide, the boundary's number of atoms and its repeat, at the crystal's composition. r²SCAN relaxed the lowest candidates, and this is the lowest of those that ended soundly, or the simplest that ties with it."}, "doubts": ["Some of these results are doubtful; see the notes after them."], "in_the_perfect_crystal": [{"defect": "Ni on a site", "searched": {"PET-MAD": {"starts": 5, "forms": 1}, "r²SCAN": {"forms": 1}}, "forms": [{"form": "A", "Ni": {"neighbours_A": {"Cu": [2.51, 2.51, 2.51, 2.51, 2.52, 2.52, 2.52, 2.52, 2.52, 2.52, 2.52, 2.52]}, "next_atom_beyond_those_A": 3.57, "Voronoi_volume_A3": 11.3, "from_the_nearest_Cu_site_A": 0.0, "Bader_charge_e": -0.08, "moment_muB": -0.0}, "over_the_lowest_form_eV": {"r²SCAN": 0.0}}], "lowest_form_over_the_lowest_state_of_Ni_here_eV": {"r²SCAN": 0.0, "PBEsol": 0.0, "RPBE": 0.0}}, {"defect": "Ni in place of Cu, with one Cu vacancy", "searched": {"PET-MAD": {"starts": 20, "forms": 6, "paths": 10}, "r²SCAN": {"forms": 6, "paths": 2}}, "forms": [{"form": "A", "Ni": {"neighbours_A": {"Cu": [2.51, 2.51, 2.51, 2.51, 2.51, 2.51, 2.51, 2.51, 2.52, 2.52, 2.52, 2.52]}, "next_atom_beyond_those_A": 3.57, "Voronoi_volume_A3": 11.2, "from_the_nearest_Cu_site_A": 0.01, "Bader_charge_e": -0.09, "moment_muB": 0.0}, "emptiest_Cu_site_before_it_was_emptied": {"neighbours_A": {"Cu": [2.53, 2.53, 2.53, 2.53, 2.53, 2.53, 2.53, 2.53, 2.53, 2.53, 2.53, 2.53]}, "next_atom_beyond_those_A": 3.58, "Voronoi_volume_A3": 11.4}, "nearest_atom_to_that_site_now_A": 2.49, "Ni_to_that_A": 3.57, "over_the_lowest_form_eV": {"r²SCAN": 0.0}}, {"form": "B", "Ni": {"neighbours_A": {"Cu": [2.51, 2.51, 2.51, 2.51, 2.51, 2.51, 2.52, 2.52, 2.52, 2.52, 2.52, 2.54]}, "next_atom_beyond_those_A": 3.57, "Voronoi_volume_A3": 11.3, "from_the_nearest_Cu_site_A": 0.0, "Bader_charge_e": -0.08, "moment_muB": 0.0}, "emptiest_Cu_site_before_it_was_emptied": {"neighbours_A": {"Cu": [2.53, 2.53, 2.53, 2.53, 2.53, 2.53, 2.53, 2.53, 2.53, 2.53, 2.53, 2.53]}, "next_atom_beyond_those_A": 3.58, "Voronoi_volume_A3": 11.4}, "nearest_atom_to_that_site_now_A": 2.49, "Ni_to_that_A": 5.06, "over_the_lowest_form_eV": {"r²SCAN": 0.04}}, {"form": "C", "Ni": {"neighbours_A": {"Cu": [2.49, 2.49, 2.49, 2.49, 2.51, 2.51, 2.51, 2.51, 2.51, 2.51, 2.51]}, "next_atom_beyond_those_A": 3.56, "Voronoi_volume_A3": 11.9, "from_the_nearest_Cu_site_A": 0.0, "Bader_charge_e": -0.08, "moment_muB": -0.0}, "emptiest_Cu_site_before_it_was_emptied": {"neighbours_A": {"Cu": [2.53, 2.53, 2.53, 2.53, 2.53, 2.53, 2.53, 2.53, 2.53, 2.53, 2.53, 2.53]}, "next_atom_beyond_those_A": 3.58, "Voronoi_volume_A3": 11.4}, "nearest_atom_to_that_site_now_A": 2.48, "Ni_to_that_A": 2.53, "over_the_lowest_form_eV": {"r²SCAN": 0.09}}], "lowest_form_over_the_lowest_state_of_Ni_here_eV": {"r²SCAN": 1.14, "PBEsol": 1.24, "RPBE": 0.99}, "main_hops": [{"hop": 1, "between_forms": ["C", "C"], "atoms_that_move_A": [["Ni", 2.52]], "Ni_at_the_top": {"neighbours_A": {"Cu": [2.33, 2.33, 2.33, 2.33, 2.69, 2.7, 2.7, 2.7]}, "next_atom_beyond_those_A": 3.3, "Voronoi_volume_A3": 14.2, "Bader_charge_e": 0.02, "moment_muB": -0.0}, "top_over_its_two_ends_eV": {"r²SCAN": [1.05, 1.05]}, "top_over_the_lowest_form_eV": {"r²SCAN": 1.14}}], "lowest_route_in_any_direction": {"hops_in_a_repeat": 5, "repeat_A": 2.53, "highest_hop": 1, "migration_barrier_eV": {"r²SCAN": 1.14, "PBEsol": 1.14, "RPBE": 0.99}}}, {"defect": "Ni as an interstitial, or on a site beside an interstitial Cu atom", "not_calculated": "The learned potential put this defect's forms, and any routes that it found, over 1 eV above another's."}], "at_the_boundary": [{"defect": "Ni on a site", "searched": {"PET-MAD": {"starts": 22, "forms": 6}, "r²SCAN": {"forms": 4}}, "forms": [{"form": "A", "Ni": {"height_A": 3.4, "neighbours_A": {"Cu": [2.39, 2.49, 2.49, 2.5, 2.5, 2.5, 2.5, 2.52, 2.55, 2.55, 2.59, 2.59]}, "next_atom_beyond_those_A": 3.54, "Voronoi_volume_A3": 11.2, "from_the_nearest_Cu_site_A": 0.02, "Bader_charge_e": -0.08, "moment_muB": 0.0}, "over_the_lowest_form_eV": {"r²SCAN": 0.0}}, {"form": "B", "Ni": {"height_A": 4.16, "neighbours_A": {"Cu": [2.49, 2.49, 2.51, 2.51, 2.51, 2.52, 2.52, 2.52, 2.52, 2.53, 2.53, 2.58]}, "next_atom_beyond_those_A": 3.44, "Voronoi_volume_A3": 11.3, "from_the_nearest_Cu_site_A": 0.02, "Bader_charge_e": -0.08, "moment_muB": -0.0}, "over_the_lowest_form_eV": {"r²SCAN": 0.04}}, {"form": "C", "Ni": {"height_A": 1.73, "neighbours_A": {"Cu": [2.43, 2.44, 2.46, 2.51, 2.52, 2.54, 2.57, 2.57, 2.57, 2.59, 2.59]}, "next_atom_beyond_those_A": 3.4, "Voronoi_volume_A3": 12.2, "from_the_nearest_Cu_site_A": 0.06, "Bader_charge_e": -0.05, "moment_muB": -0.0}, "over_the_lowest_form_eV": {"r²SCAN": 0.09}}], "lowest_form_over_the_lowest_state_of_Ni_here_eV": {"r²SCAN": 0.0, "PBEsol": 0.0, "RPBE": 0.0}}, {"defect": "Ni in place of Cu, with one Cu vacancy", "searched": {"PET-MAD": {"starts": 219, "forms": 201, "paths": 189}, "r²SCAN": {"forms": 39, "paths": 14, "further_tops_looked_at": 12}}, "forms": [{"form": "A", "Ni": {"height_A": 3.38, "neighbours_A": {"Cu": [2.38, 2.47, 2.49, 2.49, 2.5, 2.5, 2.51, 2.53, 2.55, 2.58, 2.58, 2.65]}, "next_atom_beyond_those_A": 3.52, "Voronoi_volume_A3": 11.3, "from_the_nearest_Cu_site_A": 0.03, "Bader_charge_e": -0.08, "moment_muB": 0.0}, "emptiest_Cu_site_before_it_was_emptied": {"height_A": 1.13, "neighbours_A": {"Cu": [2.27, 2.4, 2.44, 2.44, 2.45, 2.45, 2.47, 2.62, 2.62, 2.7]}, "next_atom_beyond_those_A": 3.44, "Voronoi_volume_A3": 11.8}, "nearest_atom_to_that_site_now_A": 1.66, "Ni_to_that_A": 4.31, "over_the_lowest_form_eV": {"r²SCAN": 0.0}}, {"form": "B", "Ni": {"height_A": 2.55, "neighbours_A": {"Cu": [2.43, 2.44, 2.48, 2.49, 2.49, 2.52, 2.54, 2.55, 2.55, 2.55, 2.55, 2.56]}, "next_atom_beyond_those_A": 3.56, "Voronoi_volume_A3": 11.2, "from_the_nearest_Cu_site_A": 0.05, "Bader_charge_e": -0.09, "moment_muB": -0.0}, "emptiest_Cu_site_before_it_was_emptied": {"height_A": 1.13, "neighbours_A": {"Cu": [2.27, 2.4, 2.44, 2.44, 2.45, 2.45, 2.47, 2.62, 2.62, 2.7]}, "next_atom_beyond_those_A": 3.44, "Voronoi_volume_A3": 11.8}, "nearest_atom_to_that_site_now_A": 1.66, "Ni_to_that_A": 4.87, "over_the_lowest_form_eV": {"r²SCAN": 0.03}}, {"form": "C", "Ni": {"height_A": 1.6, "neighbours_A": {"Cu": [2.44, 2.47, 2.52, 2.52, 2.53, 2.54, 2.54, 2.55, 2.56, 2.61, 2.64, 3.01]}, "next_atom_beyond_those_A": 3.49, "Voronoi_volume_A3": 12.0, "from_the_nearest_Cu_site_A": 0.09, "Bader_charge_e": -0.06, "moment_muB": -0.0}, "emptiest_Cu_site_before_it_was_emptied": {"height_A": 1.13, "neighbours_A": {"Cu": [2.27, 2.4, 2.44, 2.44, 2.45, 2.45, 2.47, 2.62, 2.62, 2.7]}, "next_atom_beyond_those_A": 3.44, "Voronoi_volume_A3": 11.8}, "nearest_atom_to_that_site_now_A": 1.7, "Ni_to_that_A": 3.62, "over_the_lowest_form_eV": {"r²SCAN": 0.08}}, {"form": "D", "Ni": {"height_A": 1.6, "neighbours_A": {"Cu": [2.42, 2.44, 2.45, 2.46, 2.55, 2.57, 2.59, 2.6, 2.62, 2.63, 2.64]}, "next_atom_beyond_those_A": 3.15, "Voronoi_volume_A3": 12.2, "from_the_nearest_Cu_site_A": 0.09, "Bader_charge_e": -0.05, "moment_muB": 0.0}, "emptiest_Cu_site_before_it_was_emptied": {"height_A": 1.13, "neighbours_A": {"Cu": [2.27, 2.4, 2.44, 2.44, 2.45, 2.45, 2.47, 2.62, 2.62, 2.7]}, "next_atom_beyond_those_A": 3.44, "Voronoi_volume_A3": 11.8}, "nearest_atom_to_that_site_now_A": 1.72, "Ni_to_that_A": 3.61, "over_the_lowest_form_eV": {"r²SCAN": 0.09}}, {"form": "E", "Ni": {"height_A": 1.11, "neighbours_A": {"Cu": [2.24, 2.38, 2.41, 2.42, 2.44, 2.45, 2.46, 2.59, 2.62, 2.63]}, "next_atom_beyond_those_A": 3.41, "Voronoi_volume_A3": 11.5, "from_the_nearest_Cu_site_A": 0.03, "Bader_charge_e": -0.13, "moment_muB": -0.0}, "emptiest_Cu_site_before_it_was_emptied": {"height_A": 1.13, "neighbours_A": {"Cu": [2.27, 2.4, 2.44, 2.44, 2.45, 2.45, 2.47, 2.62, 2.62, 2.7]}, "next_atom_beyond_those_A": 3.44, "Voronoi_volume_A3": 11.8}, "nearest_atom_to_that_site_now_A": 1.65, "Ni_to_that_A": 4.23, "over_the_lowest_form_eV": {"r²SCAN": 0.1}}, {"form": "F", "Ni": {"height_A": 1.54, "neighbours_A": {"Cu": [2.45, 2.49, 2.52, 2.52, 2.53, 2.53, 2.59, 2.65, 2.68, 2.72, 2.95, 3.08]}, "next_atom_beyond_those_A": 3.33, "Voronoi_volume_A3": 13.1, "from_the_nearest_Cu_site_A": 0.19, "Bader_charge_e": -0.02, "moment_muB": -0.0}, "emptiest_Cu_site_before_it_was_emptied": {"height_A": 1.13, "neighbours_A": {"Cu": [2.27, 2.4, 2.44, 2.44, 2.45, 2.45, 2.47, 2.62, 2.62, 2.7]}, "next_atom_beyond_those_A": 3.44, "Voronoi_volume_A3": 11.8}, "nearest_atom_to_that_site_now_A": 1.55, "Ni_to_that_A": 2.29, "over_the_lowest_form_eV": {"r²SCAN": 0.17}}, {"form": "G", "Ni": {"height_A": 1.26, "neighbours_A": {"Cu": [2.34, 2.36, 2.39, 2.4, 2.46, 2.47, 2.54, 2.55, 2.57, 2.65, 2.83, 2.92]}, "next_atom_beyond_those_A": 3.62, "Voronoi_volume_A3": 11.2, "from_the_nearest_Cu_site_A": 1.17, "Bader_charge_e": -0.1, "moment_muB": -0.0}, "emptiest_Cu_site_before_it_was_emptied": {"height_A": 1.67, "neighbours_A": {"Cu": [2.45, 2.45, 2.47, 2.53, 2.53, 2.59, 2.6, 2.6, 2.6, 2.61, 2.61]}, "next_atom_beyond_those_A": 3.34, "Voronoi_volume_A3": 12.5}, "nearest_atom_to_that_site_now_A": 1.32, "Ni_to_that_A": 1.32, "host_atoms_well_off_their_sites": 4, "over_the_lowest_form_eV": {"r²SCAN": 0.36}}, {"form": "H", "Ni": {"height_A": 1.2, "neighbours_A": {"Cu": [2.31, 2.35, 2.42, 2.44, 2.45, 2.46, 2.54, 2.63, 2.71, 2.88]}, "next_atom_beyond_those_A": 3.1, "Voronoi_volume_A3": 12.2, "from_the_nearest_Cu_site_A": 0.91, "Bader_charge_e": -0.09, "moment_muB": -0.0}, "emptiest_Cu_site_before_it_was_emptied": {"height_A": 1.67, "neighbours_A": {"Cu": [2.45, 2.45, 2.47, 2.53, 2.53, 2.59, 2.6, 2.6, 2.6, 2.61, 2.61]}, "next_atom_beyond_those_A": 3.34, "Voronoi_volume_A3": 12.5}, "nearest_atom_to_that_site_now_A": 1.29, "Ni_to_that_A": 1.58, "host_atoms_well_off_their_sites": 4, "over_the_lowest_form_eV": {"r²SCAN": 0.41}}, {"form": "I", "Ni": {"height_A": 1.23, "neighbours_A": {"Cu": [2.31, 2.32, 2.42, 2.47, 2.48, 2.51, 2.61, 2.62, 2.73]}, "next_atom_beyond_those_A": 3.01, "Voronoi_volume_A3": 12.4, "from_the_nearest_Cu_site_A": 0.9, "Bader_charge_e": -0.07, "moment_muB": 0.0}, "emptiest_Cu_site_before_it_was_emptied": {"height_A": 1.67, "neighbours_A": {"Cu": [2.45, 2.45, 2.47, 2.53, 2.53, 2.59, 2.6, 2.6, 2.6, 2.61, 2.61]}, "next_atom_beyond_those_A": 3.34, "Voronoi_volume_A3": 12.5}, "nearest_atom_to_that_site_now_A": 1.3, "Ni_to_that_A": 1.56, "host_atoms_well_off_their_sites": 4, "over_the_lowest_form_eV": {"r²SCAN": 0.42}}], "lowest_form_over_the_lowest_state_of_Ni_here_eV": {"r²SCAN": 0.46, "PBEsol": 0.46, "RPBE": 0.37}, "main_hops": [{"hop": 1, "between_forms": ["one that isn't listed", "one that isn't listed"], "atoms_that_move_A": [["Cu", 1.27], ["Cu", 1.05], ["Cu", 0.93], ["Cu", 0.89]], "Cu_at_the_top": {"height_A": 1.16, "neighbours_A": {"Ni": [2.34], "Cu": [2.4, 2.44, 2.47, 2.49, 2.51, 2.59, 2.66, 2.77, 2.94]}, "next_atom_beyond_those_A": 3.25, "Voronoi_volume_A3": 12.9, "Bader_charge_e": 0.02, "moment_muB": 0.0}, "top_over_the_lowest_form_eV": {"r²SCAN": 0.46}}, {"hop": 2, "between_forms": ["I", "one that isn't listed"], "atoms_that_move_A": [["Cu", 1.42], ["Cu", 1.14], ["Ni", 0.93], ["Cu", 0.88]], "Ni_at_the_top": {"height_A": 1.24, "neighbours_A": {"Cu": [2.29, 2.31, 2.47, 2.48, 2.53, 2.57, 2.59, 2.68, 2.71, 2.91, 2.95, 2.98]}, "next_atom_beyond_those_A": 3.38, "Voronoi_volume_A3": 12.4, "Bader_charge_e": -0.08, "moment_muB": -0.0}, "top_over_the_lowest_form_eV": {"r²SCAN": 0.46}}, {"hop": 3, "between_forms": ["D", "one that isn't listed"], "atoms_that_move_A": [["Cu", 2.38], ["Cu", 2.22]], "Cu_at_the_top": {"height_A": 1.31, "neighbours_A": {"Cu": [2.35, 2.36, 2.39, 2.41, 2.5, 2.52, 2.56, 2.76, 2.83], "Ni": [2.91]}, "next_atom_beyond_those_A": 3.07, "Voronoi_volume_A3": 12.5, "Bader_charge_e": 0.01, "moment_muB": 0.0}, "top_over_the_lowest_form_eV": {"r²SCAN": 0.46}}, {"hop": 4, "between_forms": ["I", "F"], "atoms_that_move_A": [["Ni", 1.39], ["Cu", 1.14], ["Cu", 0.9], ["Cu", 0.84]], "Ni_at_the_top": {"height_A": 1.18, "neighbours_A": {"Cu": [2.35, 2.37, 2.39, 2.44, 2.46, 2.49, 2.62, 2.7, 2.74, 2.9]}, "next_atom_beyond_those_A": 3.29, "Voronoi_volume_A3": 12.7, "Bader_charge_e": -0.05, "moment_muB": -0.0}, "top_over_its_two_ends_eV": {"r²SCAN": [0.05, 0.31]}, "top_over_the_lowest_form_eV": {"r²SCAN": 0.47}}, {"hop": 5, "between_forms": ["E", "H"], "atoms_that_move_A": [["Cu", 1.62], ["Cu", 1.46], ["Cu", 1.25], ["Cu", 0.96], ["Ni", 0.89], ["Cu", 0.87]], "Ni_at_the_top": {"height_A": 1.16, "neighbours_A": {"Cu": [2.28, 2.34, 2.41, 2.44, 2.45, 2.52, 2.59, 2.62, 2.78]}, "next_atom_beyond_those_A": 2.96, "Voronoi_volume_A3": 12.2, "Bader_charge_e": -0.09, "moment_muB": -0.0}, "top_over_its_two_ends_eV": {"r²SCAN": [0.39, 0.08]}, "top_over_the_lowest_form_eV": {"r²SCAN": 0.49}}, {"hop": 6, "between_forms": ["D", "G"], "atoms_that_move_A": [["Cu", 1.41], ["Ni", 1.24], ["Cu", 0.85], ["Cu", 0.82], ["Cu", 0.81]], "Ni_at_the_top": {"height_A": 1.36, "neighbours_A": {"Cu": [2.34, 2.36, 2.4, 2.42, 2.46, 2.46, 2.6, 2.7, 2.85, 2.87]}, "next_atom_beyond_those_A": 3.12, "Voronoi_volume_A3": 12.3, "Bader_charge_e": -0.06, "moment_muB": -0.0}, "top_over_its_two_ends_eV": {"r²SCAN": [0.43, 0.16]}, "top_over_the_lowest_form_eV": {"r²SCAN": 0.52}}], "lowest_route_along_[001]": {"hops_in_a_repeat": 12, "repeat_A": {"[001]": 3.58, "[1-20]": 0.0}, "highest_hop": 5, "migration_barrier_eV": {"r²SCAN": 0.49, "PBEsol": 0.47, "RPBE": 0.41}}, "lowest_route_along_[1-20]": {"hops_in_a_repeat": 9, "repeat_A": {"[001]": 1.79, "[1-20]": 4.0}, "highest_hop": 6, "migration_barrier_eV": {"r²SCAN": 0.52, "PBEsol": 0.49, "RPBE": 0.44}}}, {"defect": "Ni as an interstitial, or on a site beside an interstitial Cu atom", "searched": {"PET-MAD": {"starts": 158, "forms": 24, "paths": 110}, "r²SCAN": {"forms": 17, "paths": 12, "further_tops_looked_at": 5}}, "forms": [{"form": "A", "Ni": {"height_A": 3.45, "neighbours_A": {"Cu": [2.42, 2.47, 2.47, 2.48, 2.49, 2.49, 2.5, 2.51, 2.56, 2.56, 2.58, 2.6]}, "next_atom_beyond_those_A": 3.5, "Voronoi_volume_A3": 11.2, "from_the_nearest_Cu_site_A": 0.09, "Bader_charge_e": -0.08, "moment_muB": -0.0}, "Cu_atom_farthest_off_a_site": {"height_A": 0.0, "neighbours_A": {"Cu": [2.26, 2.26, 2.34, 2.35, 2.35, 2.35, 2.38, 2.55, 2.55, 2.89, 2.9]}, "next_atom_beyond_those_A": 3.53, "Voronoi_volume_A3": 10.4, "from_the_nearest_Cu_site_A": 1.97}, "Ni_to_that_A": 3.91, "host_atoms_well_off_their_sites": 1, "over_the_lowest_form_eV": {"r²SCAN": 0.0}}, {"form": "B", "Ni": {"height_A": 0.0, "neighbours_A": {"Cu": [2.25, 2.25, 2.33, 2.33, 2.33, 2.33, 2.36, 2.54, 2.54, 2.87, 2.87]}, "next_atom_beyond_those_A": 3.56, "Voronoi_volume_A3": 10.2, "from_the_nearest_Cu_site_A": 1.97, "Bader_charge_e": -0.2, "moment_muB": -0.0}, "over_the_lowest_form_eV": {"r²SCAN": 0.03}}, {"form": "C", "Ni": {"height_A": 2.51, "neighbours_A": {"Cu": [2.46, 2.46, 2.51, 2.52, 2.54, 2.54, 2.54, 2.54, 2.56, 2.6, 2.61, 2.66, 2.89]}, "next_atom_beyond_those_A": 3.49, "Voronoi_volume_A3": 11.5, "from_the_nearest_Cu_site_A": 0.05, "Bader_charge_e": -0.06, "moment_muB": -0.0}, "Cu_atom_farthest_off_a_site": {"height_A": 0.0, "neighbours_A": {"Cu": [2.26, 2.26, 2.34, 2.34, 2.34, 2.35, 2.38, 2.55, 2.55, 2.89], "Ni": [2.89]}, "next_atom_beyond_those_A": 3.53, "Voronoi_volume_A3": 10.4, "from_the_nearest_Cu_site_A": 1.96}, "Ni_to_that_A": 2.89, "host_atoms_well_off_their_sites": 1, "over_the_lowest_form_eV": {"r²SCAN": 0.07}}, {"form": "D", "Ni": {"height_A": 1.18, "neighbours_A": {"Cu": [2.33, 2.33, 2.37, 2.4, 2.42, 2.45, 2.45, 2.58, 2.67, 2.7, 2.81]}, "next_atom_beyond_those_A": 3.37, "Voronoi_volume_A3": 11.4, "from_the_nearest_Cu_site_A": 0.16, "Bader_charge_e": -0.12, "moment_muB": 0.0}, "Cu_atom_farthest_off_a_site": {"height_A": 0.0, "neighbours_A": {"Cu": [2.25, 2.26, 2.34, 2.34, 2.35, 2.37, 2.54, 2.55, 2.88, 2.88], "Ni": [2.33]}, "next_atom_beyond_those_A": 3.54, "Voronoi_volume_A3": 10.3, "from_the_nearest_Cu_site_A": 1.97}, "Ni_to_that_A": 2.33, "host_atoms_well_off_their_sites": 1, "over_the_lowest_form_eV": {"r²SCAN": 0.09}}, {"form": "E", "Ni": {"height_A": 1.88, "neighbours_A": {"Cu": [2.26, 2.38, 2.39, 2.45, 2.51, 2.51, 2.54, 2.69, 2.73, 2.74, 2.75]}, "next_atom_beyond_those_A": 3.4, "Voronoi_volume_A3": 12.3, "from_the_nearest_Cu_site_A": 0.21, "Bader_charge_e": -0.05, "moment_muB": -0.0}, "Cu_atom_farthest_off_a_site": {"height_A": 0.02, "neighbours_A": {"Ni": [2.26], "Cu": [2.27, 2.34, 2.34, 2.34, 2.35, 2.35, 2.54, 2.58, 2.76, 2.83]}, "next_atom_beyond_those_A": 3.77, "Voronoi_volume_A3": 10.3, "from_the_nearest_Cu_site_A": 1.9}, "Ni_to_that_A": 2.26, "host_atoms_well_off_their_sites": 3, "over_the_lowest_form_eV": {"r²SCAN": 0.76}}, {"form": "F", "Ni": {"height_A": 0.03, "neighbours_A": {"Cu": [2.25, 2.26, 2.31, 2.34, 2.35, 2.35, 2.35, 2.47, 2.59, 2.76, 2.91]}, "next_atom_beyond_those_A": 3.52, "Voronoi_volume_A3": 10.2, "from_the_nearest_Cu_site_A": 1.99, "Bader_charge_e": -0.2, "moment_muB": -0.0}, "host_atoms_well_off_their_sites": 1, "over_the_lowest_form_eV": {"r²SCAN": 0.78}}], "lowest_form_over_the_lowest_state_of_Ni_here_eV": {"r²SCAN": 0.3, "PBEsol": 0.31, "RPBE": 0.27}, "main_hops": [{"hop": 1, "between_forms": ["one that isn't listed", "D"], "atoms_that_move_A": [["Cu", 2.11], ["Cu", 2.1]], "Cu_at_the_top": {"height_A": 0.37, "neighbours_A": {"Cu": [2.27, 2.36, 2.45, 2.46, 2.48, 2.5, 2.53, 2.73], "Ni": [2.29]}, "next_atom_beyond_those_A": 3.0, "Voronoi_volume_A3": 11.8, "Bader_charge_e": -0.04, "moment_muB": 0.0}, "top_over_the_lowest_form_eV": {"r²SCAN": 0.59}}, {"hop": 2, "between_forms": ["one that isn't listed", "B"], "atoms_that_move_A": [["Ni", 2.13], ["Cu", 2.13]], "Ni_at_the_top": {"height_A": 0.5, "neighbours_A": {"Cu": [2.25, 2.28, 2.37, 2.41, 2.46, 2.52, 2.53, 2.54, 2.76]}, "next_atom_beyond_those_A": 2.92, "Voronoi_volume_A3": 11.7, "Bader_charge_e": -0.11, "moment_muB": -0.0}, "top_over_the_lowest_form_eV": {"r²SCAN": 0.68}}, {"hop": 3, "between_forms": ["D", "B"], "atoms_that_move_A": [["Ni", 2.14], ["Cu", 2.12]], "Ni_at_the_top": {"height_A": 0.5, "neighbours_A": {"Cu": [2.26, 2.29, 2.36, 2.4, 2.46, 2.51, 2.52, 2.54, 2.79]}, "next_atom_beyond_those_A": 2.89, "Voronoi_volume_A3": 11.7, "Bader_charge_e": -0.11, "moment_muB": -0.0}, "top_over_its_two_ends_eV": {"r²SCAN": [0.59, 0.65]}, "top_over_the_lowest_form_eV": {"r²SCAN": 0.68}}, {"hop": 4, "between_forms": ["F", "one that isn't listed"], "atoms_that_move_A": [["Cu", 2.23], ["Ni", 2.02]], "Ni_at_the_top": {"height_A": 0.14, "neighbours_A": {"Cu": [2.27, 2.29, 2.31, 2.35, 2.38, 2.38, 2.39, 2.47, 2.58, 2.62]}, "next_atom_beyond_those_A": 3.09, "Voronoi_volume_A3": 10.4, "Bader_charge_e": -0.19, "moment_muB": 0.0}, "top_over_the_lowest_form_eV": {"r²SCAN": 0.82}}, {"hop": 5, "between_forms": ["one that isn't listed", "E"], "atoms_that_move_A": [["Cu", 1.43]], "Cu_at_the_top": {"height_A": 1.83, "neighbours_A": {"Cu": [2.3, 2.41, 2.41, 2.48, 2.55, 2.55, 2.6, 2.66, 2.68, 2.75, 2.77]}, "next_atom_beyond_those_A": 3.39, "Voronoi_volume_A3": 12.6, "Bader_charge_e": 0.05, "moment_muB": 0.0}, "top_over_the_lowest_form_eV": {"r²SCAN": 0.83}}, {"hop": 6, "between_forms": ["E", "D"], "atoms_that_move_A": [["Ni", 2.45], ["Cu", 2.08], ["Cu", 1.54]], "Ni_at_the_top": {"height_A": 1.63, "neighbours_A": {"Cu": [2.26, 2.32, 2.32, 2.52, 2.64, 2.64, 2.76, 2.78, 2.82, 2.82]}, "next_atom_beyond_those_A": 3.03, "Voronoi_volume_A3": 12.8, "Bader_charge_e": -0.02, "moment_muB": -0.0}, "top_over_its_two_ends_eV": {"r²SCAN": [0.08, 0.74]}, "top_over_the_lowest_form_eV": {"r²SCAN": 0.83}}, {"hop": 7, "between_forms": ["B", "F"], "atoms_that_move_A": [["Cu", 1.85]], "Cu_at_the_top": {"height_A": 0.55, "neighbours_A": {"Cu": [2.24, 2.25, 2.35, 2.45, 2.52, 2.55, 2.58]}, "next_atom_beyond_those_A": 2.81, "Voronoi_volume_A3": 12.6, "Bader_charge_e": -0.03, "moment_muB": 0.0}, "top_over_its_two_ends_eV": {"r²SCAN": [0.81, 0.06]}, "top_over_the_lowest_form_eV": {"r²SCAN": 0.84}}], "lowest_route_along_[001]": {"hops_in_a_repeat": 3, "repeat_A": {"[001]": 3.58, "[1-20]": 0.0}, "highest_hop": 3, "migration_barrier_eV": {"r²SCAN": 0.68, "PBEsol": 0.68, "RPBE": 0.58}}, "lowest_route_along_[1-20]": {"hops_in_a_repeat": 7, "repeat_A": {"[001]": 1.79, "[1-20]": 4.0}, "highest_hop": 7, "migration_barrier_eV": {"r²SCAN": 0.84, "PBEsol": 0.88, "RPBE": 0.74}}}], "result": {"in the perfect crystal": {"carried_in_r²SCAN_by": "Ni in place of Cu, with one Cu vacancy", "activation_energy_eV": {"r²SCAN": 2.28, "PBEsol": 2.38, "RPBE": 1.98}}, "along [001]": {"carried_in_r²SCAN_by": "Ni in place of Cu, with one Cu vacancy", "activation_energy_eV": {"r²SCAN": 0.95, "PBEsol": 0.93, "RPBE": 0.78}}, "along [1-20]": {"carried_in_r²SCAN_by": "Ni in place of Cu, with one Cu vacancy", "activation_energy_eV": {"r²SCAN": 0.98, "PBEsol": 0.95, "RPBE": 0.81}}, "segregation_energy_eV_negative_if_bound": {"r²SCAN": 0.0, "PBEsol": 0.01, "RPBE": 0.0}, "easiest_top_over_the_lowest_state_in_the_perfect_crystal_eV": {"r²SCAN": 0.95, "PBEsol": 0.93, "RPBE": 0.78}, "easiest_direction_less_the_perfect_crystal_eV": {"r²SCAN": -1.33, "PBEsol": -1.46, "RPBE": -1.2}, "agreement": "The methods agree on the sign. In r²SCAN, PBEsol and RPBE the activation energy is lower along the boundary. They span 0.26 eV, or 18% of the largest.", "with_the_segregation_energy_counted": {"about": "That difference plus the segregation energy is the change in the activation energy of the flux of Ni, while it's dilute and in equilibrium with the perfect crystal. A strongly bound one soon fills its sites, and then gains less.", "easiest_direction_less_the_perfect_crystal_eV": {"r²SCAN": -1.33, "PBEsol": -1.45, "RPBE": -1.2}, "agreement": "The methods agree on the sign. In r²SCAN, PBEsol and RPBE that flux has a lower activation energy along the boundary. They span 0.25 eV, or 17% of the largest."}, "log10_rates": {"about": "The common logarithm of (kT/h) exp(−E/kT), per second, with that activation energy as E. The prefactor is assumed, and entropies and correlation are left out, so it may be off by a few powers of ten.", "at_100_C": {"easiest direction": {"r²SCAN": 0.1, "PBEsol": 0.3, "RPBE": 2.4, "spread": 2.3}, "perfect crystal": {"r²SCAN": -17.9, "PBEsol": -19.3, "RPBE": -13.9, "spread": 5.4}}, "at_400_C": {"easiest direction": {"r²SCAN": 6.0, "PBEsol": 6.2, "RPBE": 7.3, "spread": 1.3}, "perfect crystal": {"r²SCAN": -3.9, "PBEsol": -4.7, "RPBE": -1.7, "spread": 3.0}}}}, "structures": {"of": "Ni in place of Cu, with one Cu vacancy, at the boundary, relaxed in r²SCAN", "cell_A": [[10.727, 0.0, 0.0], [3.5757, 7.9954, 0.0], [0.0, 0.0, 24.6857]], "boundary_at_z_A": 12.34, "symbols": "Cu Cu Cu Cu Cu Cu Cu Cu Cu Cu Cu Cu Cu Cu Cu Cu Cu Cu Cu Cu Cu Cu Cu Cu Cu Cu Cu Cu Cu Cu Cu Cu Cu Cu Cu Cu Cu Cu Cu Cu Cu Cu Cu Cu Cu Cu Cu Cu Cu Cu Cu Cu Cu Cu Cu Cu Cu Cu Cu Cu Cu Cu Cu Cu Cu Cu Cu Cu Cu Cu Cu Cu Cu Cu Cu Cu Cu Cu Cu Cu Cu Cu Cu Cu Cu Cu Cu Cu Cu Cu Cu Cu Cu Cu Cu Cu Cu Cu Cu Cu Cu Cu Cu Cu Cu Cu Cu Cu Cu Cu Cu Cu Cu Cu Cu Cu Cu Cu Cu Cu Cu Cu Cu Cu Cu Cu Cu Cu Cu Cu Cu Cu Cu Cu Cu Cu Cu Cu Cu Cu Cu Cu Cu Cu Cu Cu Cu Cu Cu Cu Cu Cu Cu Cu Cu Cu Cu Cu Cu Cu Cu Cu Cu Cu Cu Cu Cu Cu Cu Cu Cu Cu Cu Cu Cu Cu Cu Cu Ni", "lowest_form_A": [[-0.89, 3.9, 0.0], [0.89, 2.36, 1.13], [2.68, 0.77, 1.67], [2.68, 0.77, 23.01], [0.89, 2.36, 23.55], [2.68, 3.9, 0.0], [4.47, 2.36, 1.13], [6.26, 0.77, 1.67], [6.26, 0.77, 23.01], [4.47, 2.36, 23.55], [0.89, 7.9, 0.0], [2.68, 6.36, 1.13], [4.47, 4.77, 1.67], [4.47, 4.77, 23.01], [2.68, 6.36, 23.55], [6.26, 3.9, 0.0], [8.04, 2.36, 1.13], [9.83, 0.77, 1.67], [9.83, 0.77, 23.01], [8.04, 2.36, 23.55], [4.47, 7.9, 0.0], [6.26, 6.36, 1.13], [8.04, 4.77, 1.67], [8.04, 4.77, 23.01], [6.26, 6.36, 23.55], [8.04, 7.9, 0.0], [9.83, 6.36, 1.13], [11.62, 4.77, 1.67], [11.62, 4.77, 23.01], [9.83, 6.36, 23.55], [-0.89, 3.21, 2.57], [0.89, 1.57, 3.41], [0.9, 3.99, 4.17], [-0.89, 2.39, 4.99], [0.89, 0.78, 5.81], [0.9, 3.19, 6.58], [2.66, 1.58, 7.4], [0.87, -0.02, 8.25], [2.65, 0.75, 9.8], [-0.9, 3.18, 10.64], [0.91, 1.61, 11.2], [2.69, 0.08, 12.33], [0.91, 1.68, 13.47], [-0.91, 3.25, 14.02], [2.67, 0.81, 14.88], [0.91, 2.47, 15.72], [0.87, 0.03, 16.44], [2.68, 1.62, 17.29], [0.9, 3.23, 18.11], [0.89, 0.81, 18.87], [-0.9, 2.42, 19.7], [0.9, 4.01, 20.52], [0.89, 1.58, 21.27], [-0.9, 3.22, 22.12], [2.68, 3.2, 2.57], [4.47, 1.57, 3.42], [4.47, 3.98, 4.17], [2.68, 2.38, 4.98], [4.46, 0.78, 5.81], [4.46, 3.18, 6.58], [6.26, 1.58, 7.4], [4.46, -0.02, 8.21], [4.45, 2.4, 8.95], [6.27, 0.73, 9.8], [2.67, 3.25, 10.76], [4.46, 1.6, 11.2], [6.24, 0.08, 12.33], [4.48, 1.65, 13.46], [2.7, 3.29, 13.89], [6.26, 0.8, 14.89], [4.45, 2.46, 15.72], [4.46, 0.02, 16.48], [6.25, 1.62, 17.29], [4.46, 3.22, 18.1], [4.47, 0.81, 18.88], [2.68, 2.41, 19.7], [4.47, 4.0, 20.52], [4.47, 1.58, 21.27], [2.68, 3.21, 22.12], [0.9, 7.2, 2.57], [2.68, 5.57, 3.41], [2.68, 7.98, 4.18], [0.9, 6.39, 5.0], [2.68, 4.78, 5.8], [2.68, 7.18, 6.61], [4.44, 5.58, 7.42], [2.67, 3.97, 8.23], [2.68, 6.36, 9.08], [4.41, 4.77, 9.85], [1.03, 7.1, 10.87], [4.56, 4.03, 12.31], [2.69, 5.69, 12.87], [0.94, 7.23, 13.9], [4.39, 4.84, 14.78], [2.68, 6.43, 15.57], [2.68, 4.03, 16.45], [4.44, 5.62, 17.25], [2.68, 7.22, 18.06], [2.68, 4.81, 18.88], [0.9, 6.41, 19.68], [2.68, 8.0, 20.5], [2.68, 5.58, 21.27], [0.9, 7.21, 22.11], [6.26, 3.2, 2.57], [8.05, 1.57, 3.42], [8.04, 3.99, 4.17], [6.26, 2.39, 4.99], [8.06, 0.79, 5.82], [8.05, 3.2, 6.58], [9.85, 1.6, 7.41], [8.07, -0.03, 8.24], [8.05, 2.4, 8.94], [9.84, 0.76, 9.81], [6.26, 3.19, 10.64], [8.03, 1.6, 11.2], [9.83, 0.28, 12.38], [8.01, 1.69, 13.47], [6.24, 3.26, 14.04], [9.83, 0.84, 14.89], [8.04, 2.46, 15.74], [8.06, 0.02, 16.45], [9.84, 1.64, 17.29], [8.04, 3.24, 18.1], [8.05, 0.82, 18.87], [6.26, 2.41, 19.7], [8.04, 4.01, 20.51], [8.05, 1.58, 21.27], [6.26, 3.21, 22.11], [4.47, 7.2, 2.57], [6.26, 5.57, 3.42], [6.25, 7.98, 4.18], [4.46, 6.38, 4.99], [6.24, 4.79, 5.8], [6.24, 7.18, 6.59], [8.04, 5.59, 7.4], [6.23, 3.99, 8.2], [6.22, 6.4, 8.96], [8.04, 4.77, 9.77], [4.33, 7.1, 10.88], [6.25, 5.6, 11.19], [8.04, 4.08, 12.33], [6.26, 5.66, 13.45], [4.42, 7.24, 13.9], [8.04, 4.82, 14.89], [6.23, 6.45, 15.71], [6.22, 4.04, 16.47], [8.04, 5.62, 17.28], [6.24, 7.21, 18.09], [6.24, 4.82, 18.88], [4.46, 6.41, 19.69], [6.25, 8.0, 20.51], [6.25, 5.58, 21.27], [4.47, 7.21, 22.11], [8.05, 7.2, 2.57], [9.84, 5.57, 3.42], [9.84, 7.98, 4.18], [8.04, 6.39, 4.99], [9.84, 4.79, 5.81], [9.85, 7.19, 6.59], [11.65, 5.58, 7.42], [9.86, 3.99, 8.21], [9.86, 6.4, 8.96], [11.67, 4.76, 9.85], [8.04, 7.19, 10.67], [9.83, 5.6, 11.2], [11.54, 4.05, 12.32], [9.82, 5.66, 13.45], [8.04, 7.24, 14.01], [11.7, 4.83, 14.77], [9.86, 6.44, 15.71], [9.86, 4.04, 16.46], [11.65, 5.62, 17.24], [9.84, 7.22, 18.09], [9.84, 4.82, 18.87], [8.04, 6.41, 19.69], [9.84, 8.0, 20.51], [9.84, 5.58, 21.27], [8.05, 7.21, 22.11], [0.9, 2.41, 8.96]], "top_of_the_easiest_route_A": [[-0.89, 3.9, 0.0], [0.89, 2.36, 1.13], [2.68, 0.77, 1.67], [2.68, 0.77, 23.01], [0.89, 2.36, 23.55], [2.68, 3.9, 0.0], [4.47, 2.36, 1.13], [6.26, 0.77, 1.67], [6.26, 0.77, 23.01], [4.47, 2.36, 23.55], [0.89, 7.9, 0.0], [2.68, 6.36, 1.13], [4.47, 4.77, 1.67], [4.47, 4.77, 23.01], [2.68, 6.36, 23.55], [6.26, 3.9, 0.0], [8.04, 2.36, 1.13], [9.83, 0.77, 1.67], [9.83, 0.77, 23.01], [8.04, 2.36, 23.55], [4.47, 7.9, 0.0], [6.26, 6.36, 1.13], [8.04, 4.77, 1.67], [8.04, 4.77, 23.01], [6.26, 6.36, 23.55], [8.04, 7.9, 0.0], [9.83, 6.36, 1.13], [11.62, 4.77, 1.67], [11.62, 4.77, 23.01], [9.83, 6.36, 23.55], [-0.9, 3.19, 2.57], [0.88, 1.54, 3.41], [0.89, 3.94, 4.16], [-0.91, 2.34, 4.99], [0.86, 0.72, 5.79], [0.88, 3.13, 6.56], [2.65, 1.5, 7.39], [0.85, -0.14, 8.18], [0.85, 2.32, 8.88], [2.52, 0.62, 9.79], [-1.02, 3.09, 10.77], [2.61, 0.23, 12.31], [0.92, 1.84, 13.44], [-0.93, 3.36, 14.05], [2.74, 0.96, 14.8], [0.93, 2.56, 15.71], [0.9, 0.14, 16.44], [2.71, 1.7, 17.25], [0.92, 3.29, 18.09], [0.9, 0.88, 18.86], [-0.88, 2.47, 19.69], [0.91, 4.04, 20.51], [0.9, 1.61, 21.26], [-0.89, 3.23, 22.11], [2.68, 3.18, 2.57], [4.47, 1.53, 3.41], [4.46, 3.94, 4.18], [2.67, 2.33, 4.98], [4.46, 0.71, 5.8], [4.45, 3.09, 6.6], [6.27, 1.46, 7.4], [4.42, -0.1, 8.19], [4.48, 2.25, 8.96], [6.18, 0.67, 9.8], [3.58, 2.37, 11.17], [4.62, 1.75, 13.19], [6.28, 0.06, 12.29], [2.76, 3.39, 13.78], [6.28, 0.91, 14.83], [4.48, 2.54, 15.6], [4.49, 0.12, 16.45], [6.26, 1.7, 17.26], [4.47, 3.28, 18.06], [4.48, 0.87, 18.87], [2.7, 2.45, 19.68], [4.47, 4.04, 20.5], [4.48, 1.6, 21.26], [2.69, 3.23, 22.11], [0.89, 7.19, 2.57], [2.68, 5.53, 3.41], [2.67, 7.94, 4.18], [0.9, 6.32, 4.99], [2.67, 4.7, 5.82], [2.66, 7.09, 6.63], [4.44, 5.47, 7.41], [2.67, 3.88, 8.31], [2.7, 6.24, 9.13], [4.61, 4.59, 9.79], [1.26, 6.77, 11.19], [2.64, 4.6, 11.08], [4.65, 4.29, 12.39], [2.72, 5.87, 13.13], [0.94, 7.38, 13.93], [4.45, 4.96, 14.82], [2.69, 6.54, 15.61], [2.72, 4.11, 16.42], [4.46, 5.72, 17.26], [2.69, 7.3, 18.06], [2.7, 4.87, 18.86], [0.91, 6.46, 19.68], [2.69, 8.04, 20.5], [2.69, 5.6, 21.26], [0.9, 7.23, 22.11], [6.25, 3.19, 2.57], [8.04, 1.54, 3.42], [8.03, 3.95, 4.17], [6.25, 2.33, 4.99], [8.05, 0.7, 5.82], [8.03, 3.1, 6.56], [9.8, 1.48, 7.4], [8.1, -0.12, 8.36], [8.03, 2.3, 8.98], [10.05, 0.67, 9.9], [6.23, 2.96, 10.92], [8.06, 1.24, 11.1], [9.96, 0.44, 12.39], [8.01, 1.82, 13.34], [6.28, 3.39, 14.02], [9.83, 0.96, 14.87], [8.04, 2.55, 15.7], [8.06, 0.12, 16.45], [9.84, 1.72, 17.27], [8.05, 3.3, 18.08], [8.05, 0.88, 18.86], [6.26, 2.46, 19.68], [8.05, 4.04, 20.5], [8.05, 1.61, 21.26], [6.26, 3.23, 22.11], [4.46, 7.18, 2.57], [6.24, 5.54, 3.41], [6.24, 7.94, 4.16], [4.44, 6.33, 4.99], [6.23, 4.71, 5.79], [6.23, 7.11, 6.56], [8.02, 5.5, 7.35], [6.27, 3.86, 8.18], [6.24, 6.31, 8.92], [8.02, 4.66, 9.76], [4.23, 6.83, 11.12], [6.35, 5.58, 11.17], [8.05, 4.19, 12.38], [6.29, 5.85, 13.43], [4.47, 7.39, 13.99], [8.05, 4.95, 14.9], [6.26, 6.57, 15.72], [6.24, 4.13, 16.46], [8.05, 5.7, 17.28], [6.26, 7.29, 18.1], [6.25, 4.87, 18.87], [4.47, 6.46, 19.69], [6.26, 8.04, 20.51], [6.26, 5.6, 21.26], [4.47, 7.23, 22.11], [8.04, 7.18, 2.57], [9.83, 5.54, 3.41], [9.84, 7.94, 4.17], [8.04, 6.34, 4.97], [9.83, 4.73, 5.78], [9.85, 7.11, 6.58], [11.62, 5.5, 7.43], [9.78, 3.89, 8.16], [9.78, 6.34, 8.92], [11.43, 4.64, 9.78], [7.97, 7.33, 10.73], [9.72, 5.67, 11.18], [11.4, 4.21, 12.37], [9.83, 5.79, 13.46], [8.06, 7.39, 13.99], [11.7, 4.92, 14.8], [9.87, 6.54, 15.72], [9.86, 4.13, 16.46], [11.66, 5.69, 17.25], [9.85, 7.29, 18.09], [9.85, 4.87, 18.87], [8.05, 6.46, 19.69], [9.84, 8.04, 20.51], [9.84, 5.6, 21.26], [8.05, 7.22, 22.11], [1.15, 2.05, 11.18]]}, "notes_on_the_results": {"doubts": ["For Ni in place of Cu, with one Cu vacancy, at the boundary: its highest hop along [001] moves 6 atoms at once, by 7.0 Å in all, in a cell only 8.8 Å wide, so its barrier may depend on that width."]}, "run_times": ["search for forms and paths on the learned potential PET-MAD, 23 runs (107 to 181 atoms): 1 to 5,309 s each on 8 vCPUs (AMD EPYC, AMD EPYC 9755, Intel Xeon).", "search for forms and paths on the learned potential PET-MAD, 4 runs (179 to 181 atoms): 80 to 2,295 s each on 16 vCPUs (AMD EPYC, AMD EPYC 9755).", "r²SCAN relaxations of forms, paths and saddles in the DFT code, 80 runs (179 to 181 atoms): 400 to 2,848 s each on 16 vCPUs (AMD EPYC, AMD EPYC 9755, Intel Xeon, Intel Xeon 6975P-C).", "r²SCAN relaxations of forms, paths and saddles in the DFT code, in which at least one calculation stopped for want of memory, 3 runs: 563 to 5,038 s each on 16 vCPUs (AMD EPYC, AMD EPYC 9755, Intel Xeon).", "r²SCAN relaxations of forms, paths and saddles in the DFT code, 3 runs (179 to 180 atoms): 528 to 1,163 s each on 32 vCPUs (AMD EPYC, Intel Xeon).", "r²SCAN single point, with a search for lower electronic states, in the DFT code, 9 runs (107 to 180 atoms): 26 to 68 s each on one H200.", "PBEsol stresses of the perfect crystal, for its lattice, in the DFT code (1 atoms): 4 s on 16 vCPUs (AMD EPYC).", "PBEsol single point, with a search for lower electronic states, in the DFT code, 6 runs (107 to 180 atoms): 20 to 27 s each on one H200.", "RPBE stresses of the perfect crystal, for its lattice, in the DFT code (1 atoms): 5 s on 16 vCPUs (AMD EPYC).", "RPBE single point, with a search for lower electronic states, in the DFT code, 6 runs (107 to 180 atoms): 22 to 29 s each on one H200.", "r²SCAN single point, with a search for lower electronic states, in the DFT code, 21 runs (179 to 181 atoms): 45 to 70 s each on one H100.", "PBEsol single point, with a search for lower electronic states, in the DFT code, 11 runs (179 to 181 atoms): 31 to 44 s each on one H100.", "RPBE single point, with a search for lower electronic states, in the DFT code, 11 runs (179 to 181 atoms): 32 to 46 s each on one H100.", "r²SCAN relaxations of forms, paths and saddles in the DFT code, 18 runs (181 atoms): 17 to 197 s each on one H100.", "force constants on the learned potential PET-MAD, from which DFT's optimiser starts, 11 runs (181 atoms): 62 to 109 s each on 8 vCPUs (AMD EPYC 9755).", "r²SCAN single point, with a search for lower electronic states, in the DFT code, 7 runs (181 atoms): 752 to 2,093 s each on 32 vCPUs (AMD EPYC 9755, Intel Xeon).", "PBEsol single point, with a search for lower electronic states, in the DFT code (180 atoms): 609 s on 16 vCPUs (AMD EPYC).", "RPBE single point, with a search for lower electronic states, in the DFT code (180 atoms): 500 s on 16 vCPUs (AMD EPYC).", "r²SCAN relaxations of forms, paths and saddles in the DFT code, 8 runs (107 to 108 atoms): 525 to 1,811 s each on 8 vCPUs (AMD EPYC, Intel Xeon).", "r²SCAN single point, with a search for lower electronic states, in the DFT code (108 atoms): 338 s on 16 vCPUs (AMD EPYC).", "PBEsol single point, with a search for lower electronic states, in the DFT code (108 atoms): 311 s on 8 vCPUs (AMD EPYC).", "RPBE single point, with a search for lower electronic states, in the DFT code (108 atoms): 339 s on 8 vCPUs (AMD EPYC)."]}